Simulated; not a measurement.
{"material": "Pnma MoGe₂(001) on Pmn2₁ Cu₂CdGeS₄(110)", "family": "metals on semiconductors and insulators", "design": {"substrate": "Cu2CdGeS4", "film": "MoGe2", "fit": 1}, "method": "One abrupt interface between two stoichiometric slabs in vacuum, at 0 K, with the film strained to the substrate. Indices are on the axes of each space group's standard setting. Each crystal was relaxed beforehand in r²SCAN+rVV10 in VASP. The learned potential PET-MAD ranked its faces and endings, and with D3 chose the arrangement, and but for magnetic metals and some other magnets set the film's thinning and inner displacements and each slab's far face, which DFT holds as they are. r²SCAN+rVV10 in our DFT code (PAW, 480 eV, dipole correction) relaxed up to 6 Å on each side of the interface, and the same atoms of each slab alone, for up to three pairs of endings. The values are those of the pair with the highest work of separation less the cost of its two cuts, which is the potential's less what the bare slabs gain in DFT. Band edges are those of the unstrained bulk crystals in HSE06, plus any spin–orbit shift from r²SCAN in VASP, lined up by the atoms' potentials in each slab's middle, and followed to the interface along any field there.", "check_against_measurements": {"summary": "The barriers were compared with published measurements on 249 pairs, whatever face was measured and with a pair's two barriers related by its measured gap, and were 0.45 eV off for electrons and 0.53 for holes (root mean square), with the largest misses on wide gaps. Their differences between two substrates under one metal beat predicting none, though for electrons only narrowly without the gaps of over 5 eV, but those between two metals on one substrate didn't: they were 0.44 eV off against 0.38, though 70% of those measured at 0.2 eV or more had the right sign. The works were compared with those of 62 pairs, mostly from liquid drops on ceramics or glass and then raised by 28% (the median by which the solid metals' calculated surface energies exceed their liquids' measured surface tensions), and were 0.76 J/m² too high on average, most of all on nitrides, SiC and diamond, and their differences were worse than predicting none (1.04 against 0.54 J/m²). The dipole is unchecked. Where two metals' barriers were calculated to differ by 0.65 eV or more, the measured difference was typically a third of that, so a ranking of metals is the calculation's, and may not hold in real contacts. The 25 electron barriers that were calculated at 0.6 eV or less, with 1.5 eV or more for holes, were 0.5 eV too low on average. About a fifth of the library was added after this comparison: most of its magnets, ordered alloys and semimetals, every crystal of over 24 atoms, and those with Pr, Nd or a noble gas. Eleven electron barriers with those metals, seven of them Cr's, were then 0.77 eV off, or 0.43 without Cr on BN, which was 2.2 eV too low. Three more were stopped unfinished.", "properties": {"electron barrier": {"bar": "missed, with an error in a change of substrate of 0.63 eV, against a bar of 0.40 and 1.31 for predicting no change", "least_change_taken_as_resolved": "0.65 eV"}, "hole barrier": {"bar": "missed, with an error in a change of substrate of 0.80 eV, against a bar of 0.40 and 1.71 for predicting no change", "least_change_taken_as_resolved": "0.8 eV"}}, "failed": {"a barrier's change between two metals on one substrate": "an error of 0.44 eV, against a bar of 0.40 and 0.38 for predicting no change", "work of separation": "an error in a change of 1.04 J/m², against a bar of 0.45 and 0.54 for predicting no change"}}, "known_limit": "Against measurements of liquid metals on crystals with a gap, this method's works of separation did worse than predicting no change. They are those of ideal, clean faces, and can be many times the measured ones, above all on diamond, SiC and nitrides.", "warnings": ["Nothing tests how far the two crystals would react in time, or whether this interface could be grown. Other faces, endings or oxygen contents can give very different values."], "caution": "Some of these results are doubtful; see the notes after them.", "substrate": {"formula": "Cu2CdGeS4", "space_group": "Pmn2_1", "lattice_lengths_A": [7.665, 6.509, 6.278], "face": "(110)", "cells_in_the_ending": 1, "outer_planes_before_relaxing": "CdS, CuS at 0.4 Å, CuS at 1.3 Å, GeS at 1.7 Å", "on_the_relaxed_bare_face": "each element's outermost atom lies at a depth of 0.0 Å for S, 0.6 Å for Cd, 1.0 Å for Cu and 1.7 Å for Ge", "hse06_gap_eV": 1.7, "r2scan_rvv10_gap_without_spin_orbit_coupling_eV": 0.82, "spin_orbit_coupling_included": true, "bare_ionisation_energy_eV": 5.58, "bare_electron_affinity_eV": 3.88}, "film": {"formula": "MoGe2", "space_group": "Pnma", "lattice_lengths_A": [6.334, 3.451, 8.56], "face": "(001)", "cells_in_the_ending": 1, "outer_planes_before_relaxing": "Ge, Mo at 0.3 Å, Mo at 1.7 Å, Ge at 2.0 Å", "on_the_relaxed_bare_face": "each element's outermost atom lies at a depth of 0.0 Å for Ge and 0.3 Å for Mo", "note": "The lattice lengths are the unstrained crystal's, and the bare levels the strained film's.", "bare_work_function_eV": 4.22}, "fit": "3 cells of MoGe₂(001) on 1 of Cu₂CdGeS₄(110), with [100] along [001], in 63.1 Å² and 134 atoms; the film is strained by −0.9% and −2.9% in the plane and +1.0% along its normal", "values": {"electron_barrier_eV": 0.97, "hole_barrier_eV": 0.72, "work_of_separation_J_per_m2": 1.35, "shortest_distance_across_A": 2.37, "interface_dipole_eV": -0.63}, "standard_errors": {}, "definitions": {"electron_barrier_eV": "The substrate's conduction edge less the Fermi level.", "hole_barrier_eV": "The Fermi level less the substrate's valence edge.", "work_of_separation_J_per_m2": "The energy to part the interface into two relaxed slabs, with the film still strained.", "shortest_distance_across_A": "The shortest distance between an atom of the substrate and one of the film.", "interface_dipole_eV": "How far joining raises the film's levels against the substrate's, from where a common vacuum level puts them."}, "search": ["the learned potential PET-MAD, with D3's dispersion, relaxed 48 placings of 2 pairs of endings, and has a work of separation of 1.57 J/m² for this one", "Cu₂CdGeS₄ ends, before relaxing and in one cell of its face, in CdS, CuS at 0.4 Å, CuS at 1.3 Å, GeS at 1.7 Å", "MoGe₂ ends, before relaxing and in one cell of its face, in Ge, Mo at 0.3 Å, Mo at 1.7 Å, Ge at 2.0 Å"], "other_endings": ["in the same DFT with MoGe₂ ending in Ge, Ge at 0.7 Å, Ge at 1.5 Å, Mo at 1.8 Å, which ranks 0.61 J/m² behind: electron barrier 0.97 eV, hole barrier 0.73 eV, dipole +0.41 eV and work of separation 0.67 J/m², with a bare work function of 5.26 eV for MoGe₂ and Ge–S nearest across (its joined cell's furthest atom, of Cd, moved 0.63 Å)"], "bonding": "shortest distance across 2.37 Å (Mo–S, the film's atom first); contacts within 1.17 times their covalent radii and 0.7 Å of both atoms' shortest: Mo–S 6.3 per nm² at 2.37–2.47 Å, Ge–S 1.6 per nm² at 2.41 Å, Ge–Cu 4.8 per nm² at 2.52–2.92 Å, Mo–Cu 3.2 per nm² at 2.65–2.74 Å, Ge–Cd 1.6 per nm² at 2.87 Å, Mo–Cd 3.2 per nm² at 2.92–3.02 Å", "structure": {"cell_A": [[6.278, 0.0, 0.0], [0.0, 10.056, 0.0], [0.0, 0.0, 51.2]], "symbols": "Cd S S Cu Cu S Ge S S Ge S Cu Cu S S Cd Cd S S Cu Cu S Ge S S Ge S Cu Cu S S Cd Cd S S Cu Cu S Ge S S Ge S Cu Cu S S Cd Cd S S Cu Cu S Ge S S Ge S Cu Cu S S Cd Cd S S Cu Cu S Ge S S Ge S Cu Cu S S Cd Ge Ge Ge Mo Mo Ge Ge Ge Ge Mo Mo Ge Ge Ge Ge Mo Mo Ge Ge Ge Ge Mo Mo Ge Ge Ge Ge Mo Mo Ge Ge Ge Ge Mo Mo Ge Ge Ge Ge Mo Mo Ge Ge Ge Ge Mo Mo Ge Ge Ge Ge Mo Mo Ge", "substrate_atoms": 80, "positions_from_the_learned_potential_A": [[6.04, 6.88, 7.5], [3.68, 6.53, 6.86], [0.93, 9.05, 7.36], [3.03, 8.42, 7.85], [5.99, 3.12, 8.71], [3.92, 3.09, 8.02], [3.19, 5.1, 8.52], [0.92, 5.0, 8.64], [4.12, 9.8, 9.18], [0.09, 9.66, 9.33], [0.98, 1.6, 9.7], [3.28, 1.81, 9.76], [0.02, 6.04, 10.48], [4.01, 5.83, 10.51], [0.64, 8.2, 10.95], [3.19, 8.2, 10.95], [0.04, 2.45, 11.91], [3.79, 2.43, 11.89], [0.89, 4.8, 12.26], [3.16, 4.6, 12.26], [0.02, 8.99, 13.01], [4.03, 9.02, 13.22], [3.2, 1.02, 13.53], [0.96, 0.9, 13.66], [4.1, 5.56, 14.1], [0.06, 5.44, 14.23], [0.89, 7.5, 14.54], [3.16, 7.53, 14.75], [0.02, 1.86, 15.5], [4.03, 1.66, 15.51], [0.65, 4.04, 15.89], [3.19, 4.03, 15.9], [0.05, 8.27, 16.82], [3.78, 8.26, 16.84], [0.89, 0.59, 17.22], [3.16, 0.38, 17.22], [0.02, 4.77, 17.97], [4.03, 4.8, 18.18], [3.2, 6.86, 18.49], [0.96, 6.75, 18.62], [4.1, 1.34, 19.06], [0.06, 1.23, 19.2], [0.89, 3.29, 19.51], [3.16, 3.32, 19.71], [0.02, 7.71, 20.46], [4.03, 7.5, 20.47], [0.65, 9.88, 20.85], [3.19, 9.87, 20.86], [0.05, 4.06, 21.78], [3.78, 4.05, 21.8], [0.89, 6.43, 22.18], [3.16, 6.22, 22.18], [0.02, 0.56, 22.93], [4.03, 0.59, 23.14], [3.2, 2.65, 23.45], [0.96, 2.53, 23.58], [4.1, 7.19, 24.02], [0.06, 7.07, 24.16], [0.89, 9.13, 24.47], [3.16, 9.16, 24.67], [0.02, 3.49, 25.42], [4.03, 3.28, 25.43], [0.64, 5.7, 25.83], [3.16, 5.63, 25.79], [6.25, 9.97, 26.7], [3.71, 10.05, 26.66], [0.8, 2.24, 27.18], [3.08, 2.2, 27.28], [0.14, 6.13, 28.71], [4.16, 6.48, 28.06], [3.26, 8.51, 28.21], [1.04, 8.34, 28.44], [3.94, 3.18, 29.18], [6.13, 3.7, 28.68], [1.31, 5.92, 30.73], [3.27, 5.29, 29.82], [0.56, 9.43, 30.35], [4.43, 9.56, 29.8], [0.93, 2.84, 30.58], [2.77, 1.1, 30.74], [4.15, 2.65, 44.34], [5.99, 4.33, 43.56], [1.58, 2.64, 42.57], [3.56, 4.32, 42.32], [0.39, 4.32, 40.96], [4.68, 2.64, 40.67], [2.8, 4.32, 39.86], [1.09, 2.64, 39.11], [5.47, 4.31, 38.33], [3.5, 2.64, 38.0], [0.36, 2.64, 36.64], [2.36, 4.32, 36.3], [4.25, 2.6, 35.53], [5.93, 4.32, 34.81], [1.55, 2.68, 33.94], [3.54, 4.34, 33.76], [0.32, 4.36, 32.29], [4.61, 2.75, 32.13], [4.15, 6.0, 44.34], [5.99, 7.68, 43.56], [1.58, 5.99, 42.57], [3.56, 7.67, 42.32], [0.39, 7.67, 40.96], [4.68, 5.99, 40.67], [2.8, 7.67, 39.86], [1.09, 5.99, 39.11], [5.47, 7.66, 38.33], [3.5, 5.99, 38.0], [0.37, 5.99, 36.65], [2.34, 7.68, 36.27], [4.26, 6.03, 35.55], [6.02, 7.71, 34.76], [1.56, 5.98, 33.99], [3.58, 7.64, 33.67], [0.32, 7.42, 32.28], [4.49, 5.92, 31.95], [4.15, 9.35, 44.34], [5.99, 0.97, 43.56], [1.58, 9.34, 42.57], [3.56, 0.97, 42.32], [0.39, 0.96, 40.96], [4.68, 9.35, 40.67], [2.8, 0.96, 39.86], [1.09, 9.34, 39.11], [5.47, 0.96, 38.33], [3.5, 9.35, 38.0], [0.34, 9.34, 36.66], [2.33, 0.95, 36.27], [4.22, 9.34, 35.49], [6.02, 0.92, 34.75], [1.69, 9.3, 33.23], [3.55, 0.98, 33.63], [0.31, 1.15, 32.26], [4.84, 9.29, 32.18]], "relaxed_positions_A": [[6.04, 6.88, 7.5], [3.68, 6.53, 6.86], [0.93, 9.05, 7.36], [3.03, 8.42, 7.85], [5.99, 3.12, 8.71], [3.92, 3.09, 8.02], [3.19, 5.1, 8.52], [0.92, 5.0, 8.64], [4.12, 9.8, 9.18], [0.09, 9.66, 9.33], [0.98, 1.6, 9.7], [3.28, 1.81, 9.76], [0.02, 6.04, 10.48], [4.01, 5.83, 10.51], [0.64, 8.2, 10.95], [3.19, 8.2, 10.95], [0.04, 2.45, 11.91], [3.79, 2.43, 11.89], [0.89, 4.8, 12.26], [3.16, 4.6, 12.26], [0.02, 8.99, 13.01], [4.03, 9.02, 13.22], [3.2, 1.02, 13.53], [0.96, 0.9, 13.66], [4.1, 5.56, 14.1], [0.06, 5.44, 14.23], [0.89, 7.5, 14.54], [3.16, 7.53, 14.75], [0.02, 1.86, 15.5], [4.03, 1.66, 15.51], [0.65, 4.04, 15.89], [3.19, 4.03, 15.9], [0.05, 8.27, 16.82], [3.78, 8.26, 16.84], [0.89, 0.59, 17.22], [3.16, 0.38, 17.22], [0.02, 4.77, 17.97], [4.03, 4.8, 18.18], [3.2, 6.86, 18.49], [0.96, 6.75, 18.62], [4.1, 1.34, 19.06], [0.06, 1.23, 19.2], [0.89, 3.29, 19.51], [3.16, 3.32, 19.71], [0.02, 7.71, 20.46], [4.03, 7.5, 20.47], [0.65, 9.88, 20.85], [3.19, 9.87, 20.86], [0.05, 4.06, 21.78], [3.78, 4.05, 21.8], [0.89, 6.43, 22.18], [3.16, 6.22, 22.18], [0.02, 0.56, 22.93], [4.03, 0.59, 23.14], [3.2, 2.65, 23.45], [0.96, 2.53, 23.58], [4.1, 7.19, 24.02], [0.06, 7.07, 24.16], [0.89, 9.13, 24.47], [3.16, 9.16, 24.67], [0.02, 3.49, 25.42], [4.03, 3.28, 25.43], [0.65, 5.7, 25.84], [3.17, 5.64, 25.81], [6.3, 9.94, 26.73], [3.75, 10.04, 26.64], [0.82, 2.23, 27.18], [3.11, 2.17, 27.28], [0.22, 6.1, 28.63], [4.21, 6.47, 28.07], [3.32, 8.5, 28.2], [1.1, 8.33, 28.47], [3.95, 3.17, 29.17], [6.15, 3.68, 28.68], [1.3, 5.94, 30.75], [3.27, 5.31, 29.81], [0.64, 9.35, 30.44], [4.5, 9.58, 29.79], [0.96, 2.89, 30.63], [2.72, 1.05, 30.71], [4.1, 2.66, 44.35], [5.95, 4.33, 43.57], [1.54, 2.65, 42.58], [3.52, 4.33, 42.33], [0.35, 4.32, 40.97], [4.64, 2.65, 40.68], [2.76, 4.32, 39.87], [1.04, 2.65, 39.12], [5.43, 4.32, 38.34], [3.45, 2.65, 38.02], [0.33, 2.64, 36.65], [2.32, 4.32, 36.3], [4.22, 2.59, 35.53], [5.88, 4.32, 34.83], [1.5, 2.69, 34.0], [3.48, 4.34, 33.75], [0.27, 4.39, 32.33], [4.53, 2.79, 32.1], [4.1, 6.01, 44.35], [5.95, 7.68, 43.57], [1.54, 6.0, 42.58], [3.52, 7.68, 42.33], [0.35, 7.67, 40.97], [4.64, 6.0, 40.68], [2.76, 7.68, 39.87], [1.04, 6.0, 39.12], [5.43, 7.67, 38.34], [3.45, 6.0, 38.02], [0.33, 6.0, 36.66], [2.28, 7.7, 36.27], [4.22, 6.05, 35.55], [6.0, 7.76, 34.78], [1.51, 5.97, 34.06], [3.52, 7.64, 33.66], [0.26, 7.41, 32.33], [4.42, 5.92, 31.97], [4.1, 9.36, 44.35], [5.95, 0.98, 43.57], [1.54, 9.35, 42.58], [3.52, 0.97, 42.33], [0.35, 0.97, 40.97], [4.64, 9.35, 40.68], [2.76, 0.97, 39.87], [1.04, 9.35, 39.12], [5.43, 0.97, 38.34], [3.45, 9.35, 38.02], [0.29, 9.36, 36.69], [2.28, 0.94, 36.26], [4.17, 9.35, 35.51], [6.02, 0.88, 34.76], [1.68, 9.32, 33.17], [3.53, 0.99, 33.62], [0.26, 1.18, 32.27], [4.81, 9.28, 32.16]], "largest_force_eV_per_A": 0.059}, "notes_on_the_results": {"warnings": ["The joined cell has rearranged, moving an atom of S in Cu₂CdGeS₄ by 1.7 Å, and another search could end elsewhere."]}, "run_times": ["structure search with the learned potential PET-MAD and D3 (134 atoms): 343 s on 16 vCPUs (Intel Xeon).", "r²SCAN+rVV10 potentials and edges of a bulk crystal in our DFT code (16 atoms): 12 s on 16 vCPUs (AMD EPYC).", "HSE06 band edges of a bulk crystal in our DFT code (16 atoms): 14 s on 16 vCPUs (AMD EPYC).", "r²SCAN+rVV10 relaxation of a slab in our DFT code, 5 runs (54 to 134 atoms): 146 to 2,123 s each on 16 vCPUs (AMD EPYC, Intel Xeon).", "r²SCAN+rVV10 single point of a slab in our DFT code, 2 runs (134 atoms): 278 to 304 s each on 60 vCPUs (AMD EPYC).", "r²SCAN+rVV10 single point of a slab in our DFT code, 3 runs (54 to 80 atoms): 80 to 333 s each on 16 vCPUs (Intel Xeon)."]}